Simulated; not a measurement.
{"property": "nucleation of a metal on a surface: a small cluster, flat against heaped", "metal": "Bi", "atoms": 3, "substrate": "Ag(111)", "series": ["Bi clusters on Ag(111), by the number of atoms", "Clusters of 3 atoms on Ag(111), by the metal", "Clusters of 3 Bi atoms, by the substrate"], "slab": "The slab was cut from the bulk crystal, and its lowest 32 atoms are held. Its cell has 64 atoms.", "method": "Plane-wave PAW DFT, with a dipole correction, a 3×3 k-mesh and 0.15 eV of Gaussian smearing, from which the energies are extrapolated to none. r²SCAN+rVV10 (cutoff 450 eV) chose the structures. RPBE (420 eV) and PBEsol (420 eV) relaxed those again wherever they give a value, with no wider search. Each of these has its own lattice constant. In the DFT code each final energy had a search for lower electronic states with collinear spins, which doesn't try every magnetic order. There is no spin–orbit, zero-point or thermal term, and no vibrations were calculated. The free atom is in each method's lowest state, which needn't be the real atom's.", "search": "The learned potentials PET-MAD-S v1.6.0 and PET-OMat-S v1.0.0 (with D3) relaxed 200 random, grown and altered starts, and any that split or came within 4.3 Å of its periodic image was dropped. r²SCAN+rVV10 at 450 eV on a 2×2 k-mesh shifted off Γ began to relax 8 of their low structures, and went on with 4, of which 2 had the full settings. A potential also chose some of the relaxations' steps, but every structure here ends on DFT's own forces (at most 0.06 eV/Å, or 0.08 in the other relaxed methods).", "definitions": "A cluster is heaped if an atom sits on top of others, or stands over 1.2 Å above one and clearly further from the slab, so an upright one counts. Any other is called flat, and can be tilted, puckered or even three-dimensional. Either may be a saddle. One under which a bond of the slab has parted counts apart, as reacted. Reactions, alloying and defects weren't searched for. But for their difference, the energies are of the lower of flat and heaped, and a positive binding is a gain.", "known_errors": "This method missed our own marks against measurements. In r²SCAN+rVV10, dimers' binding on metals had a median error of 47% (0.09 eV; always guessing the measured median gives 34%), too strong in 6 of 14, with the right sign in 10 of 11 changes over 0.1 eV. Lone atoms' binding, nearly all on metals, had a median error of 26% (0.53 eV; always guessing the measured median gives 15%), too strong in 21 of 26, with the right sign in 48 of 62 changes over 0.1 eV. Whether the flat cluster of six is the lower gave the observed wetting in 50 of 59 pairs, and wrongly said 'wets' in 9 and 'does not wet' in 0, while guessing that metals alone are wetted gets 50. No nitride, silica or passivated face was among these. A search of twice the effort from another seed, on 25 random pairs of this sort, ended over 0.1 eV lower for 8 of 129 structures and as much higher for 1 (by at most 1.2 eV, or 11% of that one's binding against free atoms). It found 6 forms that the first hadn't, and missed 3. With a denser mesh (and a metal one layer thicker) or a wider sheet, the binding per atom of 12 clusters of four against free atoms moved by at most 0.09 eV (2%). Heaped less flat moved by at most 0.11 eV (10% of its mean size), but for one case whose new search missed the lowest heap, by 2.0 eV.", "energies_eV": {"binding per atom, against lone adatoms": {"r²SCAN+rVV10": 0.43, "RPBE": 0.43, "PBEsol": 0.44}, "binding of the last atom, against a lone adatom": {"r²SCAN+rVV10": 0.86, "RPBE": 0.87, "PBEsol": 0.89}, "binding per atom, against free atoms": {"r²SCAN+rVV10": 2.87, "RPBE": 2.3, "PBEsol": 3.24}}, "agreement_on_the_sign": {"binding per atom, against lone adatoms": "all 3 methods agree"}, "forms_not_found": {"heaped": "The potentials' search gave no heaped structure, so DFT tried none."}, "structures_in_r²SCAN+rVV10": {"surface_cell_ang": [[11.53, 0.0], [5.77, 9.99]], "flat": {"shape": "planar", "raised_atoms": 0, "distances_between_neighbours_ang": [3.08, 3.09, 3.09], "each_atom's_nearest_in_the_slab_ang": ["Ag 2.93, Ag 2.99, Ag 2.99", "Ag 2.93, Ag 2.98, Ag 2.98", "Ag 2.93, Ag 2.99, Ag 2.99"], "heights_over_the_clean_slab's_highest_atom_but_H_ang": [2.46, 2.46, 2.46], "largest_move_of_a_slab_atom_but_H_ang": 0.07, "bader_charge_e": 0.31, "atoms'_Hirshfeld_moments_muB": [0.0, 0.0, 0.0], "moment_of_the_cell_muB": 0.0, "work_function_eV": 4.05, "binding_within_the_cluster_lifted_off_and_frozen_eV": 4.1, "binding_of_that_frozen_cluster_to_the_slab_eV": 4.51, "distance_to_its_periodic_image_ang": 8.4, "atoms_from_its_middle_ang": ["Bi 0.00 -1.78 0.00", "Bi 1.55 0.89 0.00", "Bi -1.54 0.89 0.00"], "nearest_slab_atoms_ang": ["Ag 0.01 -3.35 -2.47", "Ag -2.90 1.68 -2.47", "Ag 2.91 1.68 -2.47", "Ag 1.50 -0.85 -2.42", "Ag 0.01 1.73 -2.42", "Ag -1.48 -0.85 -2.42"]}}, "lone_adatom": {"binding_against_the_free_atom_eV": {"r²SCAN+rVV10": 2.43, "RPBE": 1.87, "PBEsol": 2.8}, "in_r²SCAN+rVV10": {"each_atom's_nearest_in_the_slab_ang": ["Ag 2.78, Ag 2.78, Ag 2.78"], "heights_over_the_clean_slab's_highest_atom_but_H_ang": [2.15], "largest_move_of_a_slab_atom_but_H_ang": 0.1, "bader_charge_e": 0.1, "atoms'_Hirshfeld_moments_muB": [0.0], "moment_of_the_cell_muB": 0.0, "work_function_eV": 4.49}}, "free_atom's_unpaired_electrons": {"r²SCAN+rVV10": 3.0, "RPBE": 3.0, "PBEsol": 3.0}, "clean_slab_in_r²SCAN+rVV10": {"work_function_eV": 4.53}, "other_runs": "Those of the lone adatom, the clean slab and the other references are in this pair's record of two atoms, and each smaller cluster's in its own.", "run_times": ["search for a cluster's structures on the learned potential PET-MAD-S v1.6.0 (67 atoms): 267 s on 8 vCPUs (AMD EPYC).", "search for a cluster's structures on the learned potential PET-OMat-S v1.0.0 (67 atoms): 133 s on 8 vCPUs (Intel Xeon).", "r²SCAN+rVV10 points of a first look at a cluster (first steps chosen on PET-MAD-S v1.6.0, corrected to them), in the DFT code, 3 runs (67 atoms): 17 to 18 s each on one H100.", "r²SCAN+rVV10 points of a first look at a cluster (first steps chosen on PET-OMat-S v1.0.0, corrected to them), in the DFT code, 5 runs (67 atoms): 15 to 25 s each on one H100.", "r²SCAN+rVV10 points that relax a cluster, with the search for lower states (first steps chosen on PET-MAD-S v1.6.0, corrected to them), in the DFT code (67 atoms): 44 s on one H100.", "r²SCAN+rVV10 points that relax a cluster, with the search for lower states (first steps chosen on PET-OMat-S v1.0.0, corrected to them), in the DFT code (67 atoms): 36 s on one H100.", "RPBE points that relax a cluster, with the search for lower states (first steps chosen on PET-MAD-S v1.6.0, corrected to them), in the DFT code (67 atoms): 29 s on one H100.", "PBEsol points that relax a cluster, with the search for lower states (first steps chosen on PET-MAD-S v1.6.0, corrected to them), in the DFT code (67 atoms): 26 s on one H100.", "r²SCAN+rVV10 single points of a cluster lifted off its slab, with the search for lower states, in the DFT code (3 atoms): 9 s on one H100."]}